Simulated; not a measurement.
{"series": "Thermal ALD from TiI4 and Si3H8", "what_changes": "the film or its face", "about": "These values are gathered from the members' own records, and the series may have further members that aren't given here. A pair of members is compared in the methods that have both. The methods disagree on it if two put it in opposite orders, each by more than any stated margin, and it's otherwise too close to tell if one is within that margin. Signs are counted likewise. A percentage is null where the mean size is within the margin. Agreement between methods doesn't show that they're right.", "quantities": [{"quantity": "the lowest temperature at which the film grows, limited or not, in K", "methods_and_checks": ["Our own mean-field simulations of thermal ALD on one face of the film, every 25 °C from 50 to 650 °C, with rate constants from plane-wave DFT: rev-vdW-DF2's structures and vibrations, and each functional's single points. The model has only the film's own surface and buries free carbon only where a quantity says so, so it can miss the decomposition that ends a real window. It assumes that by-products never return, so that an uphill cycle can run, that a dose of Si or B limits itself, and that just one layer of a compound film can react in a cycle, and mixes freely. It also assumes that H and a co-reactant's own species don't crowd the precursor's, though in DFT's layers they do. Many windows rest on that, so a note gives rev-vdW-DF2's value with shared crowding where it differs. Each cycle has its own list of steps, whose choice can change a carbon-bearing precursor's growth hundreds of times, and decide whether there is any. A full layer can jam, since a step's products need their whole size in it, which can give a false lack of growth. Growth can be very sensitive to those sizes: making one residue 7% smaller cut one cycle's a hundredfold, and giving fragments that differ only in H their own sizes, in place of one, moved some onsets by over 200 K, in several functionals alike. Growth counts as the film's where it's near its composition, the precursor doesn't go on depositing with its residues, and no one foreign solid stays favoured, with over one atom a nm² of its foreign elements on the face, through all the doses (in unlimited growth, the precursor's) of the last cycle, or of most of the last ones where they swing. One usually is after some dose, so a real film may be impure. Growth doesn't count as self-limited where a longer dose of the precursor, or of a co-reactant with Al or Zn, was found to raise the deposit steeply, to several layers. All four functionals put every checked deposition from a halide, a carbonyl or RuO4 too far uphill, by about half of its enthalpy's mean size, so a lack of growth, or etching, may be false even where they agree. This model missed our pass mark against published processes (70% of each outcome right, and temperatures within 50 K, better than guessing their median and 75% in order). So did an earlier version, whose cases guided its changes. It ran at its own doses, on flat faces, and is fitted to no case, but wasn't built blind to any. Growth counted, self-limited or not, at any temperature that the paper tried, unless one foreign solid stayed favoured. The figures are rev-vdW-DF2's. Its new cases are too few for a pass. Of 6 processes that grew the metal, it grew it in 3, but all of those are just old cases with one more dose. In 6 that grew an oxide or a nitride, it grew no metal, but nothing else either. For 7 precursors, its temperatures of decomposition were a mean 219 K from the published ones (42% of the absolute temperature; +162 K with its sign), or 120 K (23%; +40 K) if their carbon can become graphite, against 85 K for guessing their median. Many of the published ones are only upper bounds, and one is disputed. On the old cases, which are no test of the changes, it grew the metal in 19 of the 24 that did (RPBE in 4, and rev-vdW-DF2 in 2 if every adsorbate crowds every other), and wrongly in 3 of the 11 that didn't. It was off by 78 K (16%; +58 K) in 18 lowest reported temperatures of growth, against 47 K for guessing, and by 267 K (50%; +255 K) in 8 of decomposition, or 126 K (24%; +37 K) with graphite, against 86 K. Temperatures outside 50 to 650 °C count as those ends, and without graphite 9 of the 15 precursors didn't decompose below 650 °C. Most of the processes that grew the metal burn the ligands of Ru, Rh or Ir, and none confirms the model's growth from a chloride, or of a silicide or an aluminide. The model also missed our pass mark on published processes for Co, Cu, Ni, Pt, W and four nitrides, with no silicide or aluminide among them. They were listed beforehand, but the model was then changed after runs on closely related cycles, and a few weren't calculated. In rev-vdW-DF2 it grew the metal in 13 of 15 that did (7 if every adsorbate crowds every other, and 4 in RPBE), though two of those were only a Cu precursor's own decomposition. The count stayed at 13 until more of nitrogen's steps were added, which made it 14, but that came after these results had been seen, so the gain is no test. It grew the metal in just 2 of 12 more that had been set aside as poorer tests. It grew a conducting nitride in 2 of 10 that did, and only from 450 °C. Of 28 that gave an oxide, another nitride or nothing, it wrongly grew the conductor in 11 (4 with that crowding), and nothing in 14. With O₂ or O₃ as the only co-reactant, all 12 processes of Co, Cu, Ni and W really gave oxides, but it gave the metal in 7. It was off by a mean 122 K (23% of the absolute temperature; +89 K with its sign) in 11 lowest reported temperatures of growth, most of all on the nitrides, against 79 K for guessing their median. In 11 temperatures of decomposition, many only bounds and none on Cu or Ni, it was off by 264 K (51%; +264 K), or 135 K (26%; +84 K) with graphite, against 66 K. Those figures count as 650 °C the 2 that didn't grow below that, and the 7 that didn't decompose (1 with graphite)."], "members": [{"member": "C49-TiSi₂(021)", "note": "None up to 923 K in RPBE. With shared crowding, 573 K. Up to 400 °C the film is etched as TiI3 (which is assumed to be as volatile as TiBr3) in only some functionals (400 °C in RPBE), so that may be their error.", "rev-vdW-DF2": 523.0, "r²SCAN+rVV10": 598.0, "optB88-vdW": 523.0}, {"member": "C54-TiSi₂(111)", "note": "None up to 923 K in rev-vdW-DF2, r²SCAN+rVV10 and RPBE. With shared crowding, 623 K. Up to 400 °C the film is etched as TiI3 (which is assumed to be as volatile as TiBr3) in only some functionals (400 °C in r²SCAN+rVV10), so that may be their error. Near or below the simulated amounts of Si*, DFT's layers rebuild the face or react, so their saturation is unsure, and a real face may go on reacting.", "optB88-vdW": 648.0}, {"member": "C54-TiSi₂(131)", "note": "With shared crowding, 698 K. Up to 400 °C the film is etched as TiI3 (which is assumed to be as volatile as TiBr3) in only some functionals (375 to 400 °C in RPBE), so that may be their error. At 325 °C in rev-vdW-DF2 the face grows under a layer of TiI3*, whose volatility is assumed and whose size is rough, so that growth may be false.", "rev-vdW-DF2": 598.0, "r²SCAN+rVV10": 648.0, "optB88-vdW": 598.0, "RPBE": 523.0}, {"member": "TiSi(210)", "note": "None up to 923 K in rev-vdW-DF2, r²SCAN+rVV10, optB88-vdW and RPBE. "}, {"member": "Ti₅Si₃(0001)", "note": "None up to 923 K in rev-vdW-DF2, r²SCAN+rVV10, optB88-vdW and RPBE. Up to 400 °C the film is etched as TiI3 (which is assumed to be as volatile as TiBr3) in only some functionals (400 °C in RPBE), so that may be their error."}], "agreement": {"margin": 25.0, "all methods but RPBE": {"on_each_member's_sign": {"agree": 2, "disagree": 0}, "on_each_pair's_order": {"agree": 1, "disagree": 0}}, "all methods": {"on_each_member's_sign": {"agree": 2, "disagree": 0}, "on_each_pair's_order": {"agree": 1, "disagree": 0}}, "rev-vdW-DF2 against optB88-vdW": {"on_each_member's_sign": {"agree": 2, "disagree": 0}, "on_each_pair's_order": {"agree": 1, "disagree": 0}, "mean_difference": 0.0, "mean_absolute_difference_as_percent_of_the_mean_size": 0.0, "mean_absolute_difference_in_changes_between_members_as_percent_of_their_mean_size": 0.0}, "r²SCAN+rVV10 against optB88-vdW": {"on_each_member's_sign": {"agree": 2, "disagree": 0}, "on_each_pair's_order": {"agree": 1, "disagree": 0}, "mean_difference": 62.5, "mean_absolute_difference_as_percent_of_the_mean_size": 11.2, "mean_absolute_difference_in_changes_between_members_as_percent_of_their_mean_size": 33.3}}}, {"quantity": "the width of the film's window of self-limited growth up to 400 °C, in K (25 for each temperature in it)", "methods_and_checks": ["Our own mean-field simulations of thermal ALD on one face of the film, every 25 °C from 50 to 650 °C, with rate constants from plane-wave DFT: rev-vdW-DF2's structures and vibrations, and each functional's single points. The model has only the film's own surface and buries free carbon only where a quantity says so, so it can miss the decomposition that ends a real window. It assumes that by-products never return, so that an uphill cycle can run, that a dose of Si or B limits itself, and that just one layer of a compound film can react in a cycle, and mixes freely. It also assumes that H and a co-reactant's own species don't crowd the precursor's, though in DFT's layers they do. Many windows rest on that, so a note gives rev-vdW-DF2's value with shared crowding where it differs. Each cycle has its own list of steps, whose choice can change a carbon-bearing precursor's growth hundreds of times, and decide whether there is any. A full layer can jam, since a step's products need their whole size in it, which can give a false lack of growth. Growth can be very sensitive to those sizes: making one residue 7% smaller cut one cycle's a hundredfold, and giving fragments that differ only in H their own sizes, in place of one, moved some onsets by over 200 K, in several functionals alike. Growth counts as the film's where it's near its composition, the precursor doesn't go on depositing with its residues, and no one foreign solid stays favoured, with over one atom a nm² of its foreign elements on the face, through all the doses (in unlimited growth, the precursor's) of the last cycle, or of most of the last ones where they swing. One usually is after some dose, so a real film may be impure. Growth doesn't count as self-limited where a longer dose of the precursor, or of a co-reactant with Al or Zn, was found to raise the deposit steeply, to several layers. All four functionals put every checked deposition from a halide, a carbonyl or RuO4 too far uphill, by about half of its enthalpy's mean size, so a lack of growth, or etching, may be false even where they agree. This model missed our pass mark against published processes (70% of each outcome right, and temperatures within 50 K, better than guessing their median and 75% in order). So did an earlier version, whose cases guided its changes. It ran at its own doses, on flat faces, and is fitted to no case, but wasn't built blind to any. Growth counted, self-limited or not, at any temperature that the paper tried, unless one foreign solid stayed favoured. The figures are rev-vdW-DF2's. Its new cases are too few for a pass. Of 6 processes that grew the metal, it grew it in 3, but all of those are just old cases with one more dose. In 6 that grew an oxide or a nitride, it grew no metal, but nothing else either. For 7 precursors, its temperatures of decomposition were a mean 219 K from the published ones (42% of the absolute temperature; +162 K with its sign), or 120 K (23%; +40 K) if their carbon can become graphite, against 85 K for guessing their median. Many of the published ones are only upper bounds, and one is disputed. On the old cases, which are no test of the changes, it grew the metal in 19 of the 24 that did (RPBE in 4, and rev-vdW-DF2 in 2 if every adsorbate crowds every other), and wrongly in 3 of the 11 that didn't. It was off by 78 K (16%; +58 K) in 18 lowest reported temperatures of growth, against 47 K for guessing, and by 267 K (50%; +255 K) in 8 of decomposition, or 126 K (24%; +37 K) with graphite, against 86 K. Temperatures outside 50 to 650 °C count as those ends, and without graphite 9 of the 15 precursors didn't decompose below 650 °C. Most of the processes that grew the metal burn the ligands of Ru, Rh or Ir, and none confirms the model's growth from a chloride, or of a silicide or an aluminide. The model also missed our pass mark on published processes for Co, Cu, Ni, Pt, W and four nitrides, with no silicide or aluminide among them. They were listed beforehand, but the model was then changed after runs on closely related cycles, and a few weren't calculated. In rev-vdW-DF2 it grew the metal in 13 of 15 that did (7 if every adsorbate crowds every other, and 4 in RPBE), though two of those were only a Cu precursor's own decomposition. The count stayed at 13 until more of nitrogen's steps were added, which made it 14, but that came after these results had been seen, so the gain is no test. It grew the metal in just 2 of 12 more that had been set aside as poorer tests. It grew a conducting nitride in 2 of 10 that did, and only from 450 °C. Of 28 that gave an oxide, another nitride or nothing, it wrongly grew the conductor in 11 (4 with that crowding), and nothing in 14. With O₂ or O₃ as the only co-reactant, all 12 processes of Co, Cu, Ni and W really gave oxides, but it gave the metal in 7. It was off by a mean 122 K (23% of the absolute temperature; +89 K with its sign) in 11 lowest reported temperatures of growth, most of all on the nitrides, against 79 K for guessing their median. In 11 temperatures of decomposition, many only bounds and none on Cu or Ni, it was off by 264 K (51%; +264 K), or 135 K (26%; +84 K) with graphite, against 66 K. Those figures count as 650 °C the 2 that didn't grow below that, and the 7 that didn't decompose (1 with graphite)."], "members": [{"member": "C49-TiSi₂(021)", "note": "Up to 400 °C the film is etched as TiI3 (which is assumed to be as volatile as TiBr3) in only some functionals (400 °C in RPBE), so that may be their error.", "RPBE": 0.0}, {"member": "C54-TiSi₂(111)", "note": "With shared crowding, 75 K. Up to 400 °C the film is etched as TiI3 (which is assumed to be as volatile as TiBr3) in only some functionals (400 °C in r²SCAN+rVV10), so that may be their error. Near or below the simulated amounts of Si*, DFT's layers rebuild the face or react, so their saturation is unsure, and a real face may go on reacting.", "rev-vdW-DF2": 0.0, "r²SCAN+rVV10": 0.0, "RPBE": 0.0}, {"member": "C54-TiSi₂(131)", "note": "With shared crowding, 0 K. Up to 400 °C the film is etched as TiI3 (which is assumed to be as volatile as TiBr3) in only some functionals (375 to 400 °C in RPBE), so that may be their error. At 325 °C in rev-vdW-DF2 the face grows under a layer of TiI3*, whose volatility is assumed and whose size is rough, so that growth may be false."}, {"member": "TiSi(210)", "rev-vdW-DF2": 0.0, "r²SCAN+rVV10": 0.0, "optB88-vdW": 0.0, "RPBE": 0.0}, {"member": "Ti₅Si₃(0001)", "note": "Up to 400 °C the film is etched as TiI3 (which is assumed to be as volatile as TiBr3) in only some functionals (400 °C in RPBE), so that may be their error.", "rev-vdW-DF2": 0.0, "r²SCAN+rVV10": 0.0, "optB88-vdW": 0.0, "RPBE": 0.0}]}]}